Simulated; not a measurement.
{"formula": "RaGa2GeSe6", "space_group": "P1", "property": "Bader charges", "method": {"name": "r²SCAN+rVV10, with Bader's analysis of the density", "program": "our DFT code", "known_error": "In our tests on over 100 crystals, our DFT code's and VASP's mean charges of an element differed by 0.01 e in the median, and by about 0.3 e at most, in perchlorates, where our DFT code's match a calculation with all the electrons."}, "notes": ["Sites are numbered by element in the order of the structure's list, and are given only where an element's atoms differ by 0.05 e or more.", "A Bader charge is not an oxidation state: in a salt it's usually smaller, and in an alloy it also counts how the atoms share the space.", "Our own script averages the atoms' charges, and gives any maximum of the density on a bond between two like atoms of a non-metal or metalloid to those atoms.", "The values leave out spin–orbit coupling.", "The remaining notes are on the crystal's structure and ground state.", "Nearly all the compounds of Ra from which the hull is built are copies of like elements' compounds, so a missing competing phase is likelier than usual.", "The gap in r²SCAN+rVV10 is typically 20 to 30% too narrow, by our tests.", "With spin–orbit coupling a gap in r²SCAN+rVV10 is usually too narrow, so it needn't be nearer the real one than the gap without."], "values": {"mean_charges_e": {"Ra": 1.57, "Ga": 1.06, "Ge": 1.02, "Se": -0.78}, "charges_of_unlike_sites_e": {"Se1": -0.75, "Se2": -0.76, "Se3": -0.74, "Se4": -0.87, "Se5": -0.73, "Se6": -0.85}, "mean_basin_volumes_Å3": {"Ra": 32.8, "Ga": 14.2, "Ge": 15.4, "Se": 32.2}}, "structure": {"cell": {"a": 6.536, "b": 6.582, "c": 6.645, "alpha": 99.63, "beta": 101.72, "gamma": 99.45}, "sites": [["Ra", "1a", 0, 0, 0], ["Ga", "1a", 0.5408, 0.3883, 0.8224], ["Ga", "1a", 0.804, 0.529, 0.4076], ["Ge", "1a", 0.3881, 0.8125, 0.5485], ["Se", "1a", 0.1244, 0.5815, 0.272], ["Se", "1a", 0.2521, 0.126, 0.5783], ["Se", "1a", 0.4408, 0.7276, 0.8834], ["Se", "1a", 0.5733, 0.2537, 0.138], ["Se", "1a", 0.718, 0.8739, 0.4548], ["Se", "1a", 0.8825, 0.4423, 0.7454]], "relaxed_in": "r²SCAN+rVV10", "starting_structure": "a guess, made by putting other elements into another crystal's structure, with its cell estimated from like compounds, by learned potentials and a fit to DFT's volumes"}, "ground_state": {"method": "r²SCAN+rVV10", "program": "our DFT code", "energy_above_hull_meV_per_atom": 0, "magnetic_order": "none"}, "run_times": {"this_property": ["Our DFT code, r²SCAN+rVV10 single point with Bader charges (10 atoms, 168 k-points): 49 s on 16 vCPUs (Intel Xeon)."]}}